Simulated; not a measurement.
{"series": "Ordered monolayers: R = undec-10-enyl; bare monoclinic ZrO₂(-111); 2.25 molecules per nm²", "what_changes": "the head", "about": "These values are gathered from the members' own records, and the series may have further members that aren't given here. A pair of members is compared in the methods that have both. The methods disagree on it if two put it in opposite orders, each by more than any stated margin, and it's otherwise too close to tell if one is within that margin. Signs are counted likewise. A percentage is null where the mean size is within the margin. Agreement between methods doesn't show that they're right.", "quantities": [{"quantity": "the energy of the equation, per molecule, in eV", "methods_and_checks": ["Plane-wave PAW DFT in VASP 6.6.1, at 0 K with no vibrations. rev-vdW-DF2 relaxed the structures, and r²SCAN+rVV10, optB88-vdW and BEEF-vdW are single points on those. These calculations missed our marks against measured monolayers, as their changes of work function are off by 69 to 87%, mostly too negative, and their energies are unchecked. A second, harder search of 55 random layers found a packing over 0.1 eV lower for 3 of them, by up to 0.3 eV (16%). It moved their changes of work function, which depend strongly on the packing, by about 0.14 eV (12%) on average, and by up to 1.6 eV."], "members": [{"member": "R–COOH → RCOO* + H*", "rev-vdW-DF2": -3.07, "r²SCAN+rVV10": -3.37, "optB88-vdW": -3.53, "BEEF-vdW": -2.56}, {"member": "R–PO(OH)₂ → RPO₃H* + H*", "note": "Protons moved as it relaxed. In each cell the molecules have given 2 to the face, where by the equation they give 1. The values are of the relaxed structure.", "rev-vdW-DF2": -4.08, "r²SCAN+rVV10": -4.52, "optB88-vdW": -4.51, "BEEF-vdW": -3.38}, {"member": "R–SH → RS* + H*", "rev-vdW-DF2": -2.29, "r²SCAN+rVV10": -2.52, "optB88-vdW": -2.68, "BEEF-vdW": -1.63}], "agreement": {"margin": 0.1, "all methods": {"on_each_member's_sign": {"agree": 3, "disagree": 0}, "on_each_pair's_order": {"agree": 3, "disagree": 0}}, "r²SCAN+rVV10 against rev-vdW-DF2": {"on_each_member's_sign": {"agree": 3, "disagree": 0}, "on_each_pair's_order": {"agree": 3, "disagree": 0}, "mean_difference": -0.323, "mean_absolute_difference_as_percent_of_the_mean_size": 10.3, "mean_absolute_difference_in_changes_between_members_as_percent_of_their_mean_size": 11.7}, "optB88-vdW against rev-vdW-DF2": {"on_each_member's_sign": {"agree": 3, "disagree": 0}, "on_each_pair's_order": {"agree": 3, "disagree": 0}, "mean_difference": -0.427, "mean_absolute_difference_as_percent_of_the_mean_size": 13.6, "mean_absolute_difference_in_changes_between_members_as_percent_of_their_mean_size": 3.9}, "BEEF-vdW against rev-vdW-DF2": {"on_each_member's_sign": {"agree": 3, "disagree": 0}, "on_each_pair's_order": {"agree": 3, "disagree": 0}, "mean_difference": 0.623, "mean_absolute_difference_as_percent_of_the_mean_size": 19.8, "mean_absolute_difference_in_changes_between_members_as_percent_of_their_mean_size": 10.6}}}, {"quantity": "the change of work function, in eV", "methods_and_checks": ["Plane-wave PAW DFT in VASP 6.6.1, at 0 K with no vibrations. rev-vdW-DF2 relaxed the structures, and r²SCAN+rVV10, optB88-vdW and BEEF-vdW are single points on those. These calculations missed our marks against measured monolayers, as their changes of work function are off by 69 to 87%, mostly too negative, and their energies are unchecked. A second, harder search of 55 random layers found a packing over 0.1 eV lower for 3 of them, by up to 0.3 eV (16%). It moved their changes of work function, which depend strongly on the packing, by about 0.14 eV (12%) on average, and by up to 1.6 eV."], "members": [{"member": "R–COOH → RCOO* + H*", "rev-vdW-DF2": -1.13, "r²SCAN+rVV10": -1.13, "optB88-vdW": -1.13, "BEEF-vdW": -1.06}, {"member": "R–PO(OH)₂ → RPO₃H* + H*", "note": "Protons moved as it relaxed. In each cell the molecules have given 2 to the face, where by the equation they give 1. The values are of the relaxed structure.", "rev-vdW-DF2": -0.89, "r²SCAN+rVV10": -0.83, "optB88-vdW": -0.88, "BEEF-vdW": -0.78}, {"member": "R–SH → RS* + H*", "rev-vdW-DF2": -0.67, "r²SCAN+rVV10": -0.63, "optB88-vdW": -0.66, "BEEF-vdW": -0.6}], "agreement": {"margin": 0.3, "all methods": {"on_each_member's_sign": {"agree": 3, "disagree": 0}, "on_each_pair's_order": {"agree": 1, "disagree": 0, "too_close_to_tell": 2}}, "r²SCAN+rVV10 against rev-vdW-DF2": {"on_each_member's_sign": {"agree": 3, "disagree": 0}, "on_each_pair's_order": {"agree": 1, "disagree": 0, "too_close_to_tell": 2}, "mean_difference": 0.0333, "mean_absolute_difference_as_percent_of_the_mean_size": 3.7, "mean_absolute_difference_in_changes_between_members_as_percent_of_their_mean_size": 13.0}, "optB88-vdW against rev-vdW-DF2": {"on_each_member's_sign": {"agree": 3, "disagree": 0}, "on_each_pair's_order": {"agree": 1, "disagree": 0, "too_close_to_tell": 2}, "mean_difference": 0.00667, "mean_absolute_difference_as_percent_of_the_mean_size": 0.7, "mean_absolute_difference_in_changes_between_members_as_percent_of_their_mean_size": 2.2}, "BEEF-vdW against rev-vdW-DF2": {"on_each_member's_sign": {"agree": 3, "disagree": 0}, "on_each_pair's_order": {"agree": 1, "disagree": 0, "too_close_to_tell": 2}, "mean_difference": 0.0833, "mean_absolute_difference_as_percent_of_the_mean_size": 9.3, "mean_absolute_difference_in_changes_between_members_as_percent_of_their_mean_size": 8.7}}}]}